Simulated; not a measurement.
{"material": "P4/mmm NbIr(101) on R-3c AlF₃(0001)", "family": "metals on semiconductors and insulators", "design": {"substrate": "AlF3", "film": "NbIr", "fit": 1}, "method": "One abrupt interface between two stoichiometric slabs in vacuum, at 0 K, with the film strained to the substrate. Indices are on the axes of each space group's standard setting. Each crystal was relaxed beforehand in r²SCAN+rVV10 in VASP. The learned potential PET-MAD ranked its faces and endings, and with D3 chose the arrangement, and but for magnetic metals and some other magnets set the film's thinning and inner displacements and each slab's far face, which DFT holds as they are. r²SCAN+rVV10 in our DFT code (PAW, 480 eV, dipole correction) relaxed up to 6 Å on each side of the interface, and the same atoms of each slab alone, for up to three pairs of endings. The values are those of the pair with the highest work of separation less the cost of its two cuts, which is the potential's less what the bare slabs gain in DFT. Band edges are those of the unstrained bulk crystals in HSE06, plus any spin–orbit shift from r²SCAN in VASP, lined up by the atoms' potentials in each slab's middle, and followed to the interface along any field there.", "check_against_measurements": {"summary": "The barriers were compared with published measurements on 249 pairs, whatever face was measured and with a pair's two barriers related by its measured gap, and were 0.45 eV off for electrons and 0.53 for holes (root mean square), with the largest misses on wide gaps. Their differences between two substrates under one metal beat predicting none, though for electrons only narrowly without the gaps of over 5 eV, but those between two metals on one substrate didn't: they were 0.44 eV off against 0.38, though 70% of those measured at 0.2 eV or more had the right sign. The works were compared with those of 62 pairs, mostly from liquid drops on ceramics or glass and then raised by 28% (the median by which the solid metals' calculated surface energies exceed their liquids' measured surface tensions), and were 0.76 J/m² too high on average, most of all on nitrides, SiC and diamond, and their differences were worse than predicting none (1.04 against 0.54 J/m²). The dipole is unchecked. Where two metals' barriers were calculated to differ by 0.65 eV or more, the measured difference was typically a third of that, so a ranking of metals is the calculation's, and may not hold in real contacts. The 25 electron barriers that were calculated at 0.6 eV or less, with 1.5 eV or more for holes, were 0.5 eV too low on average. About a fifth of the library was added after this comparison: most of its magnets, ordered alloys and semimetals, every crystal of over 24 atoms, and those with Pr, Nd or a noble gas. Eleven electron barriers with those metals, seven of them Cr's, were then 0.77 eV off, or 0.43 without Cr on BN, which was 2.2 eV too low. Three more were stopped unfinished.", "properties": {"electron barrier": {"bar": "missed, with an error in a change of substrate of 0.63 eV, against a bar of 0.40 and 1.31 for predicting no change", "least_change_taken_as_resolved": "0.65 eV"}, "hole barrier": {"bar": "missed, with an error in a change of substrate of 0.80 eV, against a bar of 0.40 and 1.71 for predicting no change", "least_change_taken_as_resolved": "0.8 eV"}}, "failed": {"a barrier's change between two metals on one substrate": "an error of 0.44 eV, against a bar of 0.40 and 0.38 for predicting no change", "work of separation": "an error in a change of 1.04 J/m², against a bar of 0.45 and 0.54 for predicting no change"}}, "known_limit": "Against measurements of liquid metals on crystals with a gap, this method's works of separation did worse than predicting no change. They are those of ideal, clean faces, and can be many times the measured ones, above all on diamond, SiC and nitrides. Our DFT code often warns that a k-mesh, which is shifted off Γ, lacks the crystal's symmetry. For 107 bulk crystals with that warning, the HSE06 gaps were within 0.1 eV of VASP's. Its effect on the slabs is untested.", "warnings": ["Nothing tests how far the two crystals would react in time, or whether this interface could be grown. Other faces, endings or oxygen contents can give very different values."], "caution": "Some of these results are doubtful; see the notes after them.", "substrate": {"formula": "AlF3", "space_group": "R-3c", "lattice_lengths_A": [4.795, 4.795, 12.48], "face": "(0001)", "cells_in_the_ending": 2, "outer_planes_before_relaxing": "F, Al at 1.0 Å, F₅ at 2.1 Å", "on_the_relaxed_bare_face": "each element's outermost atom lies at a depth of 0.0 Å for F and 1.6 Å for Al", "hse06_gap_eV": 10.75, "r2scan_rvv10_gap_without_spin_orbit_coupling_eV": 9.22, "spin_orbit_coupling_included": false, "bare_ionisation_energy_eV": 13.36, "bare_electron_affinity_eV": 2.61}, "film": {"formula": "NbIr", "space_group": "P4/mmm", "lattice_lengths_A": [2.853, 2.853, 3.857], "face": "(101)", "cells_in_the_ending": 1, "outer_planes_before_relaxing": "NbIr, NbIr at 2.3 Å", "on_the_relaxed_bare_face": "each element's outermost atom lies at a depth of 0.0 Å for Nb and 0.2 Å for Ir", "note": "The lattice lengths are the unstrained crystal's, and the bare levels the strained film's.", "bare_work_function_eV": 4.44}, "fit": "3 cells of NbIr(101) on 2 of AlF₃(0001), with [10-1] along [11-20], in 39.8 Å² and 108 atoms; the film is strained by −0.1% and −3.0% in the plane and +1.3% along its normal", "values": {"electron_barrier_eV": 4.25, "hole_barrier_eV": 6.5, "work_of_separation_J_per_m2": 1.66, "shortest_distance_across_A": 2.09, "interface_dipole_eV": -2.41}, "standard_errors": {}, "definitions": {"electron_barrier_eV": "The substrate's conduction edge less the Fermi level.", "hole_barrier_eV": "The Fermi level less the substrate's valence edge.", "work_of_separation_J_per_m2": "The energy to part the interface into two relaxed slabs, with the film still strained.", "shortest_distance_across_A": "The shortest distance between an atom of the substrate and one of the film.", "interface_dipole_eV": "How far joining raises the film's levels against the substrate's, from where a common vacuum level puts them."}, "search": ["the learned potential PET-MAD, with D3's dispersion, relaxed 32 placings of 2 pairs of endings, and has a work of separation of 1.57 J/m² for this one", "AlF₃(0001) is made neutral by a partly filled outer plane, and ends, before relaxing and in 2 cells of its face, in F, Al at 1.0 Å, F₅ at 2.1 Å", "NbIr ends, before relaxing and in one cell of its face, in NbIr, NbIr at 2.3 Å", "NbIr's (101) is (111) on the fcc-like axes that are often used for it"], "other_endings": ["in the same DFT with AlF₃ ending in F₃, Al₂ at 1.0 Å, F₆ at 2.1 Å, which ranks 0.53 J/m² behind: electron barrier 3.16 eV, hole barrier 7.59 eV, dipole −2.42 eV and work of separation 1.19 J/m², with a bare ionisation energy of 14.45 eV for AlF₃ and Nb–F nearest across (its joined cell's furthest atom, of F, moved 1.77 Å; less sure, for a rearranged joined cell and a rearranged bare slab)"], "bonding": "shortest distance across 2.09 Å (Nb–F, the film's atom first); contacts within 1.17 times their covalent radii and 0.7 Å of both atoms' shortest: Nb–F 5.0 per nm² at 2.09–2.15 Å, Ir–Al 5.0 per nm² at 2.47–2.50 Å, Nb–Al 2.5 per nm² at 2.90 Å", "structure": {"cell_A": [[-2.398, 4.153, 0.0], [-7.193, -4.153, 0.0], [0.0, 0.0, 48.0]], "symbols": "F Al F F F F F Al Al F F F F F F Al Al F F F F F F Al Al F F F F F F Al Al F F F F F F Al Al F F F F F F Al Al F F F F F F Al Al F F F F F F Al Al F F F F F Al F Nb Ir Nb Ir Nb Ir Nb Ir Nb Ir Nb Ir Nb Ir Nb Ir Nb Ir Nb Ir Nb Ir Nb Ir Nb Ir Nb Ir Nb Ir Nb Ir Nb Ir Nb Ir", "substrate_atoms": 72, "positions_from_the_learned_potential_A": [[-2.37, 1.57, 7.28], [-2.34, 1.44, 8.9], [-3.86, 1.64, 9.67], [-1.7, 0.05, 9.66], [-3.75, -1.42, 9.62], [-6.4, -2.19, 9.55], [-8.69, -1.43, 9.7], [-2.48, -1.36, 10.7], [-7.21, -1.46, 10.8], [-3.3, -0.19, 11.81], [-5.31, 1.41, 11.77], [-3.36, 3.02, 11.75], [-8.12, -0.23, 11.73], [-7.75, -2.79, 11.81], [-5.76, -1.04, 11.74], [-4.79, 0.04, 12.81], [-2.41, 4.12, 12.81], [-1.44, 0.24, 13.88], [-1.88, 2.75, 13.83], [-3.85, 1.14, 13.87], [-6.24, 0.28, 13.86], [-4.33, -1.38, 13.84], [-6.24, -3.06, 13.84], [-2.4, 1.38, 14.9], [-7.19, 1.38, 14.9], [-3.35, 2.5, 15.94], [-2.88, -0.0, 15.94], [-0.96, 1.66, 15.94], [-5.75, -1.66, 15.94], [-7.68, -0.0, 15.94], [-5.75, 1.66, 15.94], [-4.8, 2.77, 16.98], [-7.19, -1.38, 16.98], [-8.63, -1.11, 18.02], [-6.71, -2.77, 18.02], [-1.44, -0.27, 18.02], [-3.84, -1.11, 18.02], [-4.31, 1.38, 18.02], [-6.24, -0.27, 18.02], [-2.4, 4.15, 19.06], [-4.8, -0.0, 19.06], [-0.96, 1.11, 20.1], [-2.88, 2.77, 20.1], [-8.15, 0.27, 20.1], [-5.75, 1.11, 20.1], [-5.28, -1.38, 20.1], [-3.35, 0.27, 20.1], [-2.4, 1.38, 21.14], [-7.19, 1.38, 21.14], [-6.24, -2.52, 22.21], [-6.66, -0.01, 22.18], [-8.63, -1.65, 22.21], [-3.84, 1.66, 22.19], [-1.94, 0.01, 22.21], [-3.86, -1.64, 22.18], [-7.17, -1.37, 23.22], [-4.82, 2.75, 23.23], [-8.09, -0.16, 24.23], [-7.71, -2.73, 24.32], [-5.76, -1.21, 24.34], [-3.39, -0.35, 24.32], [-5.32, 1.32, 24.21], [-3.35, 3.1, 24.25], [-7.13, -4.11, 25.26], [-4.86, -0.03, 25.35], [-6.15, 0.27, 26.45], [-6.39, -3.13, 26.59], [-1.48, 0.09, 26.43], [-1.77, 2.72, 26.12], [-3.82, 1.28, 26.1], [-2.44, 1.46, 27.12], [-4.12, -1.24, 26.58], [-6.46, -2.73, 40.72], [-1.67, 2.81, 40.56], [-7.6, -0.76, 38.28], [-0.39, 0.6, 38.46], [-6.74, -2.25, 36.01], [-1.94, 3.29, 36.01], [-8.29, 0.43, 33.68], [-1.09, 1.82, 33.69], [-7.38, -1.05, 31.45], [-0.22, 0.34, 31.2], [-6.19, -3.13, 28.7], [-1.4, 2.39, 29.19], [-1.66, 0.04, 40.72], [-4.06, 1.43, 40.56], [-2.8, 2.01, 38.28], [-2.79, -0.79, 38.46], [-1.94, 0.52, 36.01], [-4.34, 1.9, 36.01], [-3.49, 3.2, 33.68], [-3.49, 0.43, 33.69], [-2.62, 1.68, 31.47], [-2.66, -1.07, 31.19], [-1.4, -0.45, 29.05], [-3.83, 0.98, 29.18], [-4.06, -1.35, 40.72], [-6.46, 0.04, 40.56], [-5.2, 0.63, 38.28], [-5.18, -2.17, 38.46], [-4.34, -0.87, 36.01], [-6.74, 0.52, 36.01], [-5.89, 1.82, 33.68], [-5.89, -0.95, 33.69], [-5.04, 0.3, 31.45], [-5.02, -2.44, 31.12], [-3.87, -1.8, 28.56], [-6.21, -0.38, 29.19]], "relaxed_positions_A": [[-2.37, 1.57, 7.28], [-2.34, 1.44, 8.9], [-3.86, 1.64, 9.67], [-1.7, 0.05, 9.66], [-3.75, -1.42, 9.62], [-6.4, -2.19, 9.55], [-8.69, -1.43, 9.7], [-2.48, -1.36, 10.7], [-7.21, -1.46, 10.8], [-3.3, -0.19, 11.81], [-5.31, 1.41, 11.77], [-3.36, 3.02, 11.75], [-8.12, -0.23, 11.73], [-7.75, -2.79, 11.81], [-5.76, -1.04, 11.74], [-4.79, 0.04, 12.81], [-2.41, 4.12, 12.81], [-1.44, 0.24, 13.88], [-1.88, 2.75, 13.83], [-3.85, 1.14, 13.87], [-6.24, 0.28, 13.86], [-4.33, -1.38, 13.84], [-6.24, -3.06, 13.84], [-2.4, 1.38, 14.9], [-7.19, 1.38, 14.9], [-3.35, 2.5, 15.94], [-2.88, 0.0, 15.94], [-0.96, 1.66, 15.94], [-5.75, -1.66, 15.94], [-7.68, 0.0, 15.94], [-5.75, 1.66, 15.94], [-4.8, 2.77, 16.98], [-7.19, -1.38, 16.98], [-8.63, -1.11, 18.02], [-6.71, -2.77, 18.02], [-1.44, -0.27, 18.02], [-3.84, -1.11, 18.02], [-4.31, 1.38, 18.02], [-6.24, -0.27, 18.02], [-2.4, 4.15, 19.06], [-4.8, 0.0, 19.06], [-0.96, 1.11, 20.1], [-2.88, 2.77, 20.1], [-8.15, 0.27, 20.1], [-5.75, 1.11, 20.1], [-5.28, -1.38, 20.1], [-3.35, 0.27, 20.1], [-2.4, 1.38, 21.14], [-7.19, 1.38, 21.14], [-6.24, -2.51, 22.2], [-6.68, -0.01, 22.17], [-8.62, -1.66, 22.2], [-3.84, 1.67, 22.17], [-1.94, 0.01, 22.19], [-3.86, -1.64, 22.16], [-7.17, -1.37, 23.22], [-4.82, 2.75, 23.23], [-8.1, -0.17, 24.22], [-7.7, -2.73, 24.31], [-5.76, -1.2, 24.32], [-3.39, -0.35, 24.29], [-5.31, 1.32, 24.19], [-3.35, 3.11, 24.23], [-7.13, -4.12, 25.26], [-4.86, -0.03, 25.35], [-6.15, 0.29, 26.43], [-6.38, -3.14, 26.57], [-1.47, 0.1, 26.42], [-1.78, 2.71, 26.1], [-3.81, 1.27, 26.08], [-2.44, 1.46, 27.13], [-4.13, -1.25, 26.56], [-6.44, -2.79, 40.67], [-1.64, 2.76, 40.51], [-7.58, -0.81, 38.23], [-0.37, 0.54, 38.4], [-6.72, -2.31, 35.96], [-1.92, 3.23, 35.96], [-8.27, 0.38, 33.63], [-1.07, 1.76, 33.63], [-7.4, -1.04, 31.41], [-0.22, 0.34, 31.19], [-6.18, -3.15, 28.71], [-1.41, 2.37, 29.17], [-1.64, -0.02, 40.67], [-4.04, 1.37, 40.51], [-2.78, 1.96, 38.23], [-2.76, -0.84, 38.4], [-1.92, 0.46, 35.96], [-4.32, 1.85, 35.96], [-3.47, 3.15, 33.63], [-3.47, 0.38, 33.63], [-2.63, 1.68, 31.41], [-2.67, -1.08, 31.18], [-1.42, -0.47, 29.03], [-3.82, 0.96, 29.15], [-4.04, -1.4, 40.67], [-6.44, -0.01, 40.51], [-5.18, 0.57, 38.23], [-5.16, -2.23, 38.4], [-4.32, -0.92, 35.96], [-6.72, 0.46, 35.96], [-5.87, 1.76, 33.63], [-5.87, -1.0, 33.63], [-5.06, 0.31, 31.41], [-5.03, -2.43, 31.12], [-3.87, -1.83, 28.55], [-6.21, -0.4, 29.17]], "largest_force_eV_per_A": 0.04}, "notes_on_the_results": {"warnings": ["AlF₃'s bare levels, and so the dipole, are those of its partly filled plane, and may be far from a real surface's. So may the line-up, where the crystals hardly bond.", "The joined cell has rearranged, moving an atom of F in AlF₃ by 3.7 Å, and another search could end elsewhere.", "Alone, the slab of AlF₃ has rearranged, moving an atom of F by 1.5 Å. Its bare levels are that slab's, and the work is measured against it."]}, "run_times": ["structure search with the learned potential PET-MAD and D3 (108 atoms): 580 s on 16 vCPUs (AMD EPYC).", "r²SCAN+rVV10 potentials and edges of a bulk crystal in our DFT code (8 atoms): 9 s on 16 vCPUs (AMD EPYC).", "HSE06 band edges of a bulk crystal in our DFT code (8 atoms): 10 s on 16 vCPUs (Intel Xeon).", "r²SCAN+rVV10 relaxation of a slab in our DFT code, 5 runs (36 to 108 atoms): 50 to 345 s each on 16 vCPUs (AMD EPYC, Intel Xeon).", "r²SCAN+rVV10 single point of a slab in our DFT code, 5 runs (36 to 108 atoms): 44 to 407 s each on 16 vCPUs (AMD EPYC, Intel Xeon)."]}